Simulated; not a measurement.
{"material": "P-3m1 PtS₂(0001) on Fd-3m C(110)", "family": "junctions of semiconductors and insulators", "design": {"substrate": "C", "film": "PtS2", "fit": 1}, "method": "One abrupt interface between two stoichiometric slabs in vacuum, at 0 K, with the film strained to the substrate. Indices are on the axes of each space group's standard setting. Each crystal was relaxed beforehand in r²SCAN+rVV10 in VASP. The learned potential PET-MAD ranked its faces and endings, and with D3 chose the arrangement, and but for magnetic metals and some other magnets set the film's thinning and inner displacements and each slab's far face, which DFT holds as they are. r²SCAN+rVV10 in our DFT code (PAW, 480 eV, dipole correction) relaxed up to 6 Å on each side of the interface, and the same atoms of each slab alone, for up to three pairs of endings. The values are those of the pair with the highest work of separation less the cost of its two cuts, which is the potential's less what the bare slabs gain in DFT. A bare slab of diamond, Si, Ge or SiC is then run again, as a single point, from alternating spins on its atoms that lack a fourth neighbour. If that lowers it by over 0.02 J/m², the joined cell is run from the same start. A cell that spin lowers by over 0.005 J/m², and leaves with a force of over 0.3 eV/Å, is relaxed again with it, and each cell's lowest state counts. That is done for the first pair of endings, and for any other that trails it by less than the first's bare slabs gain plus 0.15 J/m², and their ranking then counts each joined cell's gain too. Band edges are those of the unstrained bulk crystals in HSE06, plus any spin–orbit shift, lined up by the atoms' potentials in each slab's middle, and followed to the interface along any field there. The spin–orbit shifts of PtS₂ are from r²SCAN in VASP.", "check_against_measurements": {"summary": "The valence offsets were compared with published measurements on 103 pairs, whatever face was measured, and the conduction offsets on 40, many of them derived from measured gaps. They were 0.91 and 0.93 eV off (root mean square). Half of the valence offsets were within 0.38 eV, but 19 missed by over 1 eV, and the worst by 3.9 eV. Sorted afterwards, those with a face that is said to be made neutral by a partly filled plane, or with a warning of a field, did no better than predicting no change, and those with a gap of over 6 eV were about 1.2 eV off. The work and the dipole are unchecked. About a fifth of the library was added after this comparison: most of its magnets, ordered alloys and semimetals, every crystal of over 24 atoms, and those with Pr, Nd or a noble gas.", "properties": {"valence offset": {"bar": "missed, with a mean error in a change of 0.92 eV, against a bar of 0.35 and 1.76 for predicting no change", "least_change_taken_as_resolved": "0.95 eV"}, "conduction offset": {"bar": "missed, with a mean error in a change of 0.70 eV, against a bar of 0.35 and 1.42 for predicting no change", "least_change_taken_as_resolved": "0.95 eV"}}}, "known_limit": "Our DFT code often warns that a k-mesh, which is shifted off Γ, lacks the crystal's symmetry. For 107 bulk crystals with that warning, the HSE06 gaps were within 0.1 eV of VASP's. Its effect on the slabs is untested.", "warnings": ["Nothing tests how far the two crystals would react in time, or whether this interface could be grown. Other faces, endings or oxygen contents can give very different values."], "caution": "Some of these results are doubtful; see the notes after them.", "substrate": {"formula": "C", "space_group": "Fd-3m", "lattice_lengths_A": [3.559, 3.559, 3.559], "face": "(110)", "cells_in_the_ending": 1, "outer_planes_before_relaxing": "C₂, C₂ at 1.3 Å, C₂ at 2.5 Å", "hse06_gap_eV": 5.3, "r2scan_rvv10_gap_without_spin_orbit_coupling_eV": 4.34, "spin_orbit_coupling_included": false, "bare_ionisation_energy_eV": 6.65, "bare_electron_affinity_eV": 1.35}, "film": {"formula": "PtS2", "space_group": "P-3m1", "lattice_lengths_A": [3.556, 3.556, 5.094], "face": "(0001)", "cells_in_the_ending": 1, "outer_planes_before_relaxing": "S, Pt at 1.2 Å, S at 2.5 Å", "on_the_relaxed_bare_face": "each element's outermost atom lies at a depth of 0.0 Å for S and 1.2 Å for Pt", "note": "The lattice lengths are the unstrained crystal's, and the bare levels the strained film's.", "hse06_gap_eV": 1.2, "r2scan_rvv10_gap_without_spin_orbit_coupling_eV": 0.73, "spin_orbit_coupling_included": true, "bare_ionisation_energy_eV": 6.0, "bare_electron_affinity_eV": 4.8}, "fit": "4 cells of PtS₂(0001) on 5 of C(110), with [11-20] along [001], in 44.8 Å² and 180 atoms; the film is strained by +2.1% and +0.1% in the plane and −1.6% along its normal", "values": {"valence_offset_eV": null, "conduction_offset_eV": null, "work_of_separation_J_per_m2": null, "shortest_distance_across_A": null, "interface_dipole_eV": null, "alignment": null}, "standard_errors": {}, "definitions": {"valence_offset_eV": "The film's valence edge less the substrate's.", "conduction_offset_eV": "The film's conduction edge less the substrate's.", "work_of_separation_J_per_m2": "The energy to part the interface into two relaxed slabs, with the film still strained.", "shortest_distance_across_A": "The shortest distance between an atom of the substrate and one of the film.", "interface_dipole_eV": "How far joining raises the film's levels against the substrate's, from where a common vacuum level puts them."}, "search": ["C ends, before relaxing and in one cell of its face, in C₂, C₂ at 1.3 Å, C₂ at 2.5 Å", "PtS₂ ends, before relaxing and in one cell of its face, in S, Pt at 1.2 Å, S at 2.5 Å", "the far face of C, away from the interface, is capped with hydrogen, which the count of atoms includes"], "other_endings": [], "bonding": null, "structure": {"cell_A": [[0.0, 3.559, 0.0], [-12.582, 0.0, 0.0], [0.0, 0.0, 51.2]], "symbols": "C C C C C C C C C C C C C C C C C C C C C C H H C C C C C C C C C C C C C C C C C C C C C C H H C C C C C C C C C C C C C C C C C C C C C C H H C C C C C C C C C C C C C C C C C C C C C C H H C C C C C C C C C C C C C C C C C C C C C C H H S Pt S S Pt S S Pt S S Pt S S Pt S S Pt S S Pt S S Pt S S Pt S S Pt S S Pt S S Pt S S Pt S S Pt S S Pt S S Pt S S Pt S S Pt S S Pt S S Pt S", "substrate_atoms": 120, "positions_from_the_learned_potential_A": [[-8.81, 2.65, 7.69], [-10.07, 1.8, 7.69], [-10.07, 0.89, 8.92], [-8.81, 0.0, 8.92], [-8.81, 2.67, 10.17], [-10.07, 1.78, 10.17], [-10.07, 0.89, 11.43], [-8.81, 0.0, 11.43], [-8.81, 2.67, 12.69], [-10.07, 1.78, 12.69], [-10.07, 0.89, 13.95], [-8.81, 0.0, 13.95], [-8.81, 2.67, 15.2], [-10.07, 1.78, 15.2], [-10.07, 0.89, 16.46], [-8.81, 0.0, 16.46], [-8.81, 2.67, 17.72], [-10.07, 1.79, 17.71], [-10.06, 0.88, 18.98], [-8.81, 0.03, 18.98], [-8.82, 2.63, 20.19], [-10.09, 1.88, 20.1], [-8.81, 3.25, 6.78], [-10.07, 1.2, 6.78], [-6.29, 2.65, 7.69], [-7.55, 1.8, 7.69], [-7.55, 0.89, 8.92], [-6.29, 0.0, 8.92], [-6.29, 2.67, 10.17], [-7.55, 1.78, 10.17], [-7.55, 0.89, 11.43], [-6.29, 0.0, 11.43], [-6.29, 2.67, 12.69], [-7.55, 1.78, 12.69], [-7.55, 0.89, 13.95], [-6.29, 0.0, 13.95], [-6.29, 2.67, 15.2], [-7.55, 1.78, 15.2], [-7.55, 0.89, 16.46], [-6.29, 0.0, 16.46], [-6.29, 2.68, 17.71], [-7.55, 1.78, 17.71], [-7.56, 0.88, 18.99], [-6.29, 0.04, 18.99], [-6.33, 2.6, 20.09], [-7.53, 1.9, 20.07], [-6.29, 3.25, 6.78], [-7.55, 1.2, 6.78], [-3.77, 2.65, 7.69], [-5.03, 1.8, 7.69], [-5.03, 0.89, 8.92], [-3.78, 0.0, 8.92], [-3.78, 2.67, 10.17], [-5.03, 1.78, 10.17], [-5.03, 0.89, 11.43], [-3.77, 0.0, 11.43], [-3.77, 2.67, 12.69], [-5.03, 1.78, 12.69], [-5.03, 0.89, 13.95], [-3.77, 0.0, 13.95], [-3.77, 2.67, 15.2], [-5.03, 1.78, 15.2], [-5.03, 0.89, 16.46], [-3.77, 0.0, 16.46], [-3.78, 2.66, 17.72], [-5.03, 1.78, 17.73], [-5.02, 0.88, 19.02], [-3.78, 3.55, 18.99], [-3.72, 2.57, 20.18], [-5.05, 1.84, 20.26], [-3.78, 3.25, 6.78], [-5.03, 1.2, 6.78], [-1.26, 2.65, 7.69], [-2.52, 1.8, 7.69], [-2.52, 0.89, 8.92], [-1.26, 0.0, 8.92], [-1.26, 2.67, 10.17], [-2.52, 1.78, 10.17], [-2.52, 0.89, 11.43], [-1.26, 0.0, 11.43], [-1.26, 2.67, 12.69], [-2.52, 1.78, 12.69], [-2.52, 0.89, 13.95], [-1.26, 0.0, 13.95], [-1.26, 2.67, 15.2], [-2.52, 1.78, 15.2], [-2.52, 0.89, 16.46], [-1.26, 0.0, 16.46], [-1.25, 2.66, 17.72], [-2.52, 1.77, 17.71], [-2.52, 0.84, 18.96], [-1.26, 3.55, 18.99], [-1.31, 2.6, 20.2], [-2.51, 1.78, 20.07], [-1.26, 3.25, 6.78], [-2.52, 1.2, 6.78], [-11.32, 2.65, 7.69], [-0.0, 1.8, 7.69], [-0.0, 0.89, 8.92], [-11.32, 0.0, 8.92], [-11.32, 2.67, 10.17], [-12.58, 1.78, 10.17], [0.0, 0.89, 11.43], [-11.32, 0.0, 11.43], [-11.32, 2.67, 12.69], [0.0, 1.78, 12.69], [0.0, 0.89, 13.95], [-11.32, 0.0, 13.95], [-11.32, 2.67, 15.2], [0.0, 1.78, 15.2], [0.0, 0.89, 16.46], [-11.32, 0.0, 16.46], [-11.33, 2.68, 17.71], [-0.0, 1.78, 17.73], [-0.0, 0.88, 19.01], [-11.32, 0.04, 18.99], [-11.29, 2.59, 20.06], [-12.56, 1.86, 20.25], [-11.32, 3.25, 6.78], [-0.0, 1.2, 6.78], [-3.53, 1.43, 44.42], [-4.59, 3.21, 43.21], [-2.51, 3.21, 42.01], [-3.59, 1.43, 39.41], [-4.65, 3.21, 38.21], [-2.56, 3.21, 37.01], [-3.59, 1.43, 34.4], [-4.65, 3.21, 33.2], [-2.56, 3.21, 32.0], [-3.59, 1.43, 29.39], [-4.65, 3.21, 28.19], [-2.56, 3.21, 26.98], [-3.59, 1.4, 24.52], [-4.56, 3.18, 23.3], [-2.54, 3.36, 21.85], [-0.38, 3.21, 44.42], [-1.44, 1.43, 43.21], [-11.94, 1.43, 42.01], [-0.44, 3.21, 39.41], [-1.5, 1.43, 38.21], [-12.0, 1.43, 37.01], [-0.44, 3.21, 34.4], [-1.5, 1.43, 33.2], [-12.0, 1.43, 32.0], [-0.44, 3.21, 29.39], [-1.5, 1.43, 28.19], [-12.0, 1.43, 26.98], [-0.48, 3.24, 24.5], [-1.59, 1.45, 23.27], [-12.22, 1.34, 22.05], [-9.82, 1.43, 44.42], [-10.88, 3.21, 43.21], [-8.8, 3.21, 42.01], [-9.88, 1.43, 39.41], [-10.94, 3.21, 38.21], [-8.85, 3.21, 37.01], [-9.88, 1.43, 34.4], [-10.94, 3.21, 33.2], [-8.85, 3.21, 32.0], [-9.88, 1.43, 29.39], [-10.94, 3.21, 28.19], [-8.85, 3.21, 26.98], [-9.97, 1.34, 24.37], [-11.05, 3.13, 23.18], [-8.89, 3.23, 22.01], [-6.68, 3.21, 44.42], [-7.74, 1.43, 43.21], [-5.65, 1.43, 42.01], [-6.73, 3.21, 39.41], [-7.79, 1.43, 38.21], [-5.7, 1.43, 37.01], [-6.73, 3.21, 34.4], [-7.79, 1.43, 33.2], [-5.7, 1.43, 32.0], [-6.73, 3.21, 29.39], [-7.79, 1.43, 28.19], [-5.7, 1.43, 26.98], [-6.86, 3.22, 24.44], [-7.83, 1.44, 23.18], [-5.48, 1.34, 22.07]], "relaxed_positions_A": [[-8.81, 2.65, 7.69], [-10.07, 1.8, 7.69], [-10.07, 0.89, 8.92], [-8.81, 0.0, 8.92], [-8.81, 2.67, 10.17], [-10.07, 1.78, 10.17], [-10.07, 0.89, 11.43], [-8.81, 0.0, 11.43], [-8.81, 2.67, 12.69], [-10.07, 1.78, 12.69], [-10.07, 0.89, 13.95], [-8.81, 0.0, 13.95], [-8.81, 2.67, 15.2], [-10.07, 1.78, 15.2], [-10.07, 0.89, 16.46], [-8.81, 0.0, 16.46], [-8.81, 2.67, 17.72], [-10.07, 1.78, 17.71], [-10.06, 0.87, 18.98], [-8.81, 0.02, 18.98], [-8.82, 2.62, 20.19], [-10.08, 1.83, 20.14], [-8.81, 3.25, 6.78], [-10.07, 1.2, 6.78], [-6.29, 2.65, 7.69], [-7.55, 1.8, 7.69], [-7.55, 0.89, 8.92], [-6.29, 0.0, 8.92], [-6.29, 2.67, 10.17], [-7.55, 1.78, 10.17], [-7.55, 0.89, 11.43], [-6.29, 0.0, 11.43], [-6.29, 2.67, 12.69], [-7.55, 1.78, 12.69], [-7.55, 0.89, 13.95], [-6.29, 0.0, 13.95], [-6.29, 2.67, 15.2], [-7.55, 1.78, 15.2], [-7.55, 0.89, 16.46], [-6.29, 0.0, 16.46], [-6.29, 2.67, 17.72], [-7.55, 1.79, 17.71], [-7.56, 0.89, 18.98], [-6.3, 0.03, 18.99], [-6.32, 2.64, 20.13], [-7.54, 1.88, 20.09], [-6.29, 3.25, 6.78], [-7.55, 1.2, 6.78], [-3.77, 2.65, 7.69], [-5.03, 1.8, 7.69], [-5.03, 0.89, 8.92], [-3.78, 0.0, 8.92], [-3.78, 2.67, 10.17], [-5.03, 1.78, 10.17], [-5.03, 0.89, 11.43], [-3.77, 0.0, 11.43], [-3.77, 2.67, 12.69], [-5.03, 1.78, 12.69], [-5.03, 0.89, 13.95], [-3.77, 0.0, 13.95], [-3.77, 2.67, 15.2], [-5.03, 1.78, 15.2], [-5.03, 0.89, 16.46], [-3.77, 0.0, 16.46], [-3.77, 2.66, 17.72], [-5.02, 1.79, 17.73], [-5.04, 0.87, 19.01], [-3.78, 3.56, 19.02], [-3.74, 2.56, 20.16], [-5.06, 1.85, 20.21], [-3.78, 3.25, 6.78], [-5.03, 1.2, 6.78], [-1.26, 2.65, 7.69], [-2.52, 1.8, 7.69], [-2.52, 0.89, 8.92], [-1.26, 0.0, 8.92], [-1.26, 2.67, 10.17], [-2.52, 1.78, 10.17], [-2.52, 0.89, 11.43], [-1.26, 0.0, 11.43], [-1.26, 2.67, 12.69], [-2.52, 1.78, 12.69], [-2.52, 0.89, 13.95], [-1.26, 0.0, 13.95], [-1.26, 2.67, 15.2], [-2.52, 1.78, 15.2], [-2.52, 0.89, 16.46], [-1.26, 0.0, 16.46], [-1.25, 2.66, 17.72], [-2.51, 1.77, 17.72], [-2.52, 0.84, 19.0], [-1.25, 3.56, 19.01], [-1.29, 2.58, 20.15], [-2.51, 1.82, 20.1], [-1.26, 3.25, 6.78], [-2.52, 1.2, 6.78], [-11.32, 2.65, 7.69], [-0.0, 1.8, 7.69], [-0.0, 0.89, 8.92], [-11.32, 0.0, 8.92], [-11.32, 2.67, 10.17], [-12.58, 1.78, 10.17], [0.0, 0.89, 11.43], [-11.32, 0.0, 11.43], [-11.32, 2.67, 12.69], [0.0, 1.78, 12.69], [0.0, 0.89, 13.95], [-11.32, 0.0, 13.95], [-11.32, 2.67, 15.2], [0.0, 1.78, 15.2], [0.0, 0.89, 16.46], [-11.32, 0.0, 16.46], [-11.32, 2.67, 17.71], [0.0, 1.78, 17.73], [0.01, 0.87, 19.0], [-11.32, 0.02, 18.97], [-11.3, 2.59, 20.07], [-12.58, 1.85, 20.21], [-11.32, 3.25, 6.78], [-0.0, 1.2, 6.78], [-3.54, 1.43, 44.52], [-4.6, 3.21, 43.31], [-2.52, 3.21, 42.11], [-3.6, 1.44, 39.51], [-4.66, 3.22, 38.31], [-2.57, 3.21, 37.1], [-3.6, 1.44, 34.5], [-4.66, 3.22, 33.3], [-2.57, 3.21, 32.09], [-3.6, 1.44, 29.49], [-4.66, 3.22, 28.29], [-2.57, 3.21, 27.08], [-3.66, 1.41, 24.65], [-4.66, 3.17, 23.39], [-2.67, 3.34, 22.16], [-0.39, 3.21, 44.52], [-1.45, 1.43, 43.31], [-11.95, 1.43, 42.11], [-0.45, 3.22, 39.51], [-1.51, 1.44, 38.31], [-12.01, 1.43, 37.1], [-0.45, 3.22, 34.5], [-1.51, 1.44, 33.3], [-12.01, 1.43, 32.09], [-0.45, 3.22, 29.49], [-1.51, 1.44, 28.29], [-12.01, 1.43, 27.08], [-0.49, 3.25, 24.57], [-1.65, 1.48, 23.39], [-12.3, 1.3, 22.06], [-9.83, 1.43, 44.52], [-10.89, 3.21, 43.31], [-8.81, 3.21, 42.11], [-9.89, 1.44, 39.51], [-10.95, 3.22, 38.31], [-8.86, 3.21, 37.1], [-9.89, 1.44, 34.5], [-10.95, 3.22, 33.3], [-8.86, 3.21, 32.09], [-9.89, 1.44, 29.49], [-10.95, 3.22, 28.29], [-8.86, 3.21, 27.08], [-9.99, 1.36, 24.33], [-11.11, 3.12, 23.18], [-8.94, 3.29, 21.96], [-6.69, 3.21, 44.52], [-7.75, 1.43, 43.31], [-5.66, 1.43, 42.11], [-6.74, 3.22, 39.51], [-7.8, 1.44, 38.31], [-5.72, 1.43, 37.1], [-6.74, 3.22, 34.5], [-7.8, 1.44, 33.3], [-5.72, 1.43, 32.09], [-6.74, 3.22, 29.49], [-7.8, 1.44, 28.29], [-5.72, 1.43, 27.08], [-6.87, 3.23, 24.46], [-7.85, 1.48, 23.18], [-5.58, 1.31, 22.08]], "largest_force_eV_per_A": 0.309}, "spins_of_the_dangling_bonds": ["from a start with alternating spins, and in our DFT code's spheres, the 10 atoms with dangling bonds on C's joining face keep 0.26 µB, of both signs, when it's bare, and 0.00 to 0.24 µB, of both signs, in the joined cell", "spin on the dangling bonds of its joining face lowers C's bare slab by 0.32 J/m², once it's relaxed again", "starting the dangling bonds with spin lowers the joined cell by 0.07 J/m², once it's relaxed again"], "notes_on_the_results": {"warnings": ["Alone, the slab of C has states deep in its gap, as a face that isn't fully reconstructed does. Its bare levels, the dipole and the work may therefore be far from a real surface's, and so may the line-up where the crystals hardly bond.", "The joined cell has next to no gap in r²SCAN, so the offsets depend on how the states there are filled.", "Relaxation hadn't settled in the joined cell (0.31 eV/Å).", "The dangling bonds' spins were started only in the collinear ways that the method names, on structures that were found without them. r²SCAN often favours magnetism too much, and the real face may have none."], "why_null": "Values of valence_offset_eV, conduction_offset_eV, work_of_separation_J_per_m2, shortest_distance_across_A, interface_dipole_eV, alignment and bonding that aren't known to be sound are left out."}, "run_times": ["structure search with the learned potential PET-MAD and D3 (180 atoms): 748 s on 16 vCPUs (AMD EPYC).", "r²SCAN+rVV10 potentials and edges of a bulk crystal in our DFT code, 2 runs (2 to 3 atoms): 4 to 7 s each on 16 vCPUs (AMD EPYC).", "HSE06 band edges of a bulk crystal in our DFT code, 2 runs (2 to 3 atoms): 4 to 6 s each on 16 vCPUs (AMD EPYC, Intel Xeon).", "r²SCAN+rVV10 relaxation of a slab in our DFT code, 4 runs (60 to 180 atoms): 70 to 1,834 s each on 16 vCPUs (Intel Xeon).", "r²SCAN+rVV10 single point of a slab in our DFT code, 3 runs (60 to 180 atoms): 56 to 204 s each on 16 vCPUs (Intel Xeon).", "r²SCAN+rVV10 single point of a slab, from further starts of its spins, in our DFT code, 4 runs (120 to 180 atoms): 51 to 1,237 s each on 16 vCPUs (AMD EPYC, Intel Xeon).", "r²SCAN+rVV10 relaxation of a slab, from further starts of its spins, in our DFT code, 4 runs (120 to 180 atoms): 796 to 4,229 s each on 16 vCPUs (Intel Xeon).", "HSE06 band edges of C, at listed points and over the zone, in our DFT code (2 atoms): 6 s on 16 vCPUs (AMD EPYC).", "HSE06 band edges of PtS₂, at listed points and over the zone, in our DFT code (3 atoms): 11 s on 16 vCPUs (AMD EPYC)."]}